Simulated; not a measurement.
{"subject": "Diffusion of the Si vacancy along the (113) twin boundary of TiSi2 (C54)", "series": ["Vacancies, alone or with a guest, diffusing along the (113) twin boundary of TiSi2 (C54), in which the moving element changes", "Diffusion of the Si vacancy along grain boundaries of TiSi2 (C54), in which the boundary changes"], "method": "Plane-wave PAW r²SCAN, at a cutoff of 360 eV, with no spin–orbit coupling, zero-point energy, tunnelling or entropy. The periodic cell has 144 sites and one defect, 8.3 Å from its images. Its size is fixed, as are the atoms at its second boundary, 14.3 Å away. The perfect crystal's cell has 96 sites, and meshes that are about as dense. A learned potential proposed the defect's forms and the hops between them, some of several atoms at once, within about 4.5 Å of the boundary. An optimiser of ours then relaxed on r²SCAN's forces the forms that might be lowest, and the forms and saddles of the lowest routes, aiming at 0.03 eV/Å, on 5 k-points and with a Gaussian smearing of 0.25 eV. Those runs had no spin. Hops in which atoms pass from site to site in a ring round the cell, or that take an antisite about half its width from the rest of the defect, were left out. Each relaxed hop was traced from end to end, in steps that move no atom by more than about 1 Å, so a short one may have no points but its ends and its top. No frequencies were calculated. Each energy is a single point on 28 k-points, with a search for lower electronic states, extrapolated from a smearing of 0.15 eV. There the program solves a few k-points and interpolates to the rest, and the search's trials take a coarser mesh. The other methods are such single points on r²SCAN's deciding structures, on 28 k-points, scaled to their own volume of TiSi2: PBEsol (330 eV, lengths × 0.996) and RPBE (330 eV, lengths × 1.0114). Lengths, charges and moments are r²SCAN's. A route is a chain of hops that carries the defect on without end, at least partly along the named direction, and its migration barrier is its highest point over that defect's lowest form. Either element could hop into the vacancy, making antisites near it (up to three in the search's starts), so the defect is any such group that lacks one Si atom, and it travels whole. Routes that need a second vacancy are left out. The clean boundary has the crystal's composition, and a strongly bound defect may mean that a real one doesn't. Each migration barrier counts from the lowest state in its own cell, so where the boundary binds the mover it can have a higher one than the crystal and still carry more.", "known_errors": "In random cases without a gap, a second search, twice as hard and on another potential, changed the easiest direction's value by 0.03 eV on average (2% of the mean value), and by over 0.1 eV in 4 of 32, and the other direction's by 0.02 eV on average (1% of the mean value), and by over 0.1 eV in 3 of 32. In tests, mostly of metals' grain boundaries, a new search in a cell of about twice the area changed the easiest direction's value by 0.15 eV on average (8% of the mean value), and by over 0.1 eV in 7 of 12, and the other direction's by 0.13 eV on average (6% of the mean value), and by over 0.1 eV in 3 of 11. One ordered boundary or interface at 0 K isn't a real one, which is more disordered and has many routes. ", "lab_check": "Too few measurements could be compared to pass or fail our migration barriers in conducting compounds. The mean error of r²SCAN was 1.56 eV for 3 loosely measured activation energies of guests in films of TiN (205% of their size, with all of ours too high). Such measurements disagree widely, and a film may have open gaps between its grains.", "clean_boundary": {"method": "r²SCAN", "crystal": "C54", "disorientation_deg": 68.98, "energy_J_m2": 1.369, "excess_volume_A": 0.21, "roomiest_hole_radius_A": 2.13, "roomiest_hole_radius_in_the_bulk_A": 1.74, "repeat_in_coincidence_cells": 1, "found_by": "A search of 7,218 trials on interatomic potentials, ranked by the learned PET-MAD, varied the grains' slide, the boundary's number of atoms and its repeat, at the crystal's composition. r²SCAN relaxed the lowest candidates, and this is the lowest of those that ended soundly, or the simplest that ties with it. Another form lies within 3% of its energy."}, "in_the_perfect_crystal": [{"defect": "the Si vacancy", "searched": {"PET-MAD": {"starts": 250, "forms": 206, "paths": 24}, "r²SCAN": {"forms": 7, "paths": 1}}, "forms": [{"form": "A", "emptiest_Si_site_before_it_was_emptied": {"neighbours_A": {"Si": [2.52, 2.52, 2.67, 2.79, 2.79, 3.19, 3.19, 3.19, 3.19], "Ti": [2.55, 2.55, 2.74, 2.74, 2.78]}, "next_atom_beyond_those_A": 4.18, "Voronoi_volume_A3": 13.9}, "nearest_atom_to_that_site_now_A": 2.52, "over_the_lowest_form_eV": {"r²SCAN": 0.0}}, {"form": "B", "antisites": ["Ti on Si, 2.8 Å from the empty site"], "element_of_the_empty_site": "Ti", "emptiest_Ti_site_before_it_was_emptied": {"neighbours_A": {"Si": [2.55, 2.55, 2.55, 2.55, 2.74, 2.74, 2.74, 2.74, 2.78, 2.78], "Ti": [3.19, 3.19, 3.19, 3.19]}, "next_atom_beyond_those_A": 4.18, "Voronoi_volume_A3": 14.0}, "nearest_atom_to_that_site_now_A": 2.24, "over_the_lowest_form_eV": {"r²SCAN": 1.74}}, {"form": "C", "antisites": ["Ti on Si, 2.7 Å from the empty site"], "element_of_the_empty_site": "Ti", "emptiest_Ti_site_before_it_was_emptied": {"neighbours_A": {"Si": [2.55, 2.55, 2.55, 2.55, 2.74, 2.74, 2.74, 2.74, 2.78, 2.78], "Ti": [3.19, 3.19, 3.19, 3.19]}, "next_atom_beyond_those_A": 4.18, "Voronoi_volume_A3": 14.0}, "nearest_atom_to_that_site_now_A": 2.36, "over_the_lowest_form_eV": {"r²SCAN": 1.93}}, {"form": "D", "antisites": ["Ti on Si, 4.2 Å from the empty site"], "element_of_the_empty_site": "Ti", "emptiest_Ti_site_before_it_was_emptied": {"neighbours_A": {"Si": [2.55, 2.55, 2.55, 2.55, 2.74, 2.74, 2.74, 2.74, 2.78, 2.78], "Ti": [3.19, 3.19, 3.19, 3.19]}, "next_atom_beyond_those_A": 4.18, "Voronoi_volume_A3": 14.0}, "nearest_atom_to_that_site_now_A": 2.41, "over_the_lowest_form_eV": {"r²SCAN": 2.28}}, {"form": "E", "antisites": ["Si on Ti, 2.7 Å from the empty site"], "atoms_between_sites": ["Ti"], "element_of_the_empty_site": "Si", "emptiest_Si_site_before_it_was_emptied": {"neighbours_A": {"Si": [2.52, 2.52, 2.67, 2.79, 2.79, 3.19, 3.19, 3.19, 3.19], "Ti": [2.55, 2.55, 2.74, 2.74, 2.78]}, "next_atom_beyond_those_A": 4.18, "Voronoi_volume_A3": 13.9}, "nearest_atom_to_that_site_now_A": 1.78, "host_atoms_well_off_their_sites": 1, "over_the_lowest_form_eV": {"r²SCAN": 2.68}}, {"form": "F", "antisites": ["Si on Ti, 5.5 Å from the empty site"], "atoms_between_sites": ["Si", "Si", "Si", "Ti"], "element_of_the_empty_site": "Si", "emptiest_Si_site_before_it_was_emptied": {"neighbours_A": {"Si": [2.52, 2.52, 2.67, 2.79, 2.79, 3.19, 3.19, 3.19, 3.19], "Ti": [2.55, 2.55, 2.74, 2.74, 2.78]}, "next_atom_beyond_those_A": 4.18, "Voronoi_volume_A3": 13.9}, "nearest_atom_to_that_site_now_A": 1.53, "host_atoms_well_off_their_sites": 4, "over_the_lowest_form_eV": {"r²SCAN": 2.68}}], "main_hops": [{"hop": 1, "between_forms": ["A", "A"], "atoms_that_move_A": [["Si", 2.64]], "Si_at_the_top": {"neighbours_A": {"Si": [2.3, 2.41], "Ti": [2.5, 2.52, 2.55, 2.71]}, "next_atom_beyond_those_A": 3.17, "Voronoi_volume_A3": 16.7, "Bader_charge_e": -0.75}, "top_over_its_two_ends_eV": {"r²SCAN": [0.39, 0.39]}, "top_over_the_lowest_form_eV": {"r²SCAN": 0.39}}], "lowest_route_in_any_direction": {"hops_in_a_repeat": 2, "repeat_A": 4.78, "highest_hop": 1, "migration_barrier_eV": {"r²SCAN": 0.39, "PBEsol": 0.48, "RPBE": 0.41}}}], "at_the_boundary": [{"defect": "the Si vacancy", "searched": {"PET-MAD": {"starts": 800, "forms": 279, "paths": 307}, "r²SCAN": {"forms": 11, "paths": 8, "further_tops_looked_at": 10}}, "forms": [{"form": "A", "emptiest_Si_site_before_it_was_emptied": {"height_A": 0.62, "neighbours_A": {"Si": [2.27, 2.4, 2.59, 2.65, 2.69], "Ti": [2.52, 2.62, 2.8, 2.91]}, "next_atom_beyond_those_A": 2.96, "Voronoi_volume_A3": 13.6}, "nearest_atom_to_that_site_now_A": 1.77, "host_atoms_well_off_their_sites": 1, "over_the_lowest_form_eV": {"r²SCAN": 0.0}}, {"form": "B", "emptiest_Si_site_before_it_was_emptied": {"height_A": 0.62, "neighbours_A": {"Si": [2.27, 2.4, 2.59, 2.65, 2.69], "Ti": [2.52, 2.62, 2.8, 2.91]}, "next_atom_beyond_those_A": 2.96, "Voronoi_volume_A3": 13.6}, "nearest_atom_to_that_site_now_A": 1.5, "host_atoms_well_off_their_sites": 2, "over_the_lowest_form_eV": {"r²SCAN": 0.05}}, {"form": "C", "emptiest_Si_site_before_it_was_emptied": {"height_A": 0.62, "neighbours_A": {"Si": [2.27, 2.4, 2.59, 2.65, 2.69], "Ti": [2.52, 2.62, 2.8, 2.91]}, "next_atom_beyond_those_A": 2.96, "Voronoi_volume_A3": 13.6}, "nearest_atom_to_that_site_now_A": 1.32, "host_atoms_well_off_their_sites": 1, "over_the_lowest_form_eV": {"r²SCAN": 0.13}}, {"form": "D", "emptiest_Si_site_before_it_was_emptied": {"height_A": 0.62, "neighbours_A": {"Si": [2.27, 2.4, 2.59, 2.65, 2.69], "Ti": [2.52, 2.62, 2.8, 2.91]}, "next_atom_beyond_those_A": 2.96, "Voronoi_volume_A3": 13.6}, "nearest_atom_to_that_site_now_A": 1.82, "host_atoms_well_off_their_sites": 2, "over_the_lowest_form_eV": {"r²SCAN": 0.22}}, {"form": "E", "emptiest_Si_site_before_it_was_emptied": {"height_A": 0.62, "neighbours_A": {"Si": [2.27, 2.4, 2.59, 2.65, 2.69], "Ti": [2.52, 2.62, 2.8, 2.91]}, "next_atom_beyond_those_A": 2.96, "Voronoi_volume_A3": 13.6}, "nearest_atom_to_that_site_now_A": 1.61, "host_atoms_well_off_their_sites": 3, "over_the_lowest_form_eV": {"r²SCAN": 0.33}}, {"form": "F", "emptiest_Si_site_before_it_was_emptied": {"height_A": 0.5, "neighbours_A": {"Ti": [2.44, 2.47, 2.63, 2.68], "Si": [2.5, 2.55, 2.65, 2.7]}, "next_atom_beyond_those_A": 3.1, "Voronoi_volume_A3": 14.4}, "nearest_atom_to_that_site_now_A": 1.38, "host_atoms_well_off_their_sites": 4, "over_the_lowest_form_eV": {"r²SCAN": 0.38}}, {"form": "G", "emptiest_Si_site_before_it_was_emptied": {"height_A": 0.5, "neighbours_A": {"Ti": [2.44, 2.47, 2.63, 2.68], "Si": [2.5, 2.55, 2.65, 2.7]}, "next_atom_beyond_those_A": 3.1, "Voronoi_volume_A3": 14.4}, "nearest_atom_to_that_site_now_A": 1.79, "host_atoms_well_off_their_sites": 2, "over_the_lowest_form_eV": {"r²SCAN": 0.49}}, {"form": "H", "emptiest_Si_site_before_it_was_emptied": {"height_A": 1.64, "neighbours_A": {"Si": [2.27, 2.42, 2.54, 2.7, 2.78, 2.91], "Ti": [2.45, 2.59, 2.73]}, "next_atom_beyond_those_A": 2.96, "Voronoi_volume_A3": 13.6}, "nearest_atom_to_that_site_now_A": 1.68, "host_atoms_well_off_their_sites": 2, "over_the_lowest_form_eV": {"r²SCAN": 0.51}}, {"form": "I", "emptiest_Si_site_before_it_was_emptied": {"height_A": 1.64, "neighbours_A": {"Si": [2.27, 2.42, 2.54, 2.7, 2.78, 2.91], "Ti": [2.45, 2.59, 2.73]}, "next_atom_beyond_those_A": 2.96, "Voronoi_volume_A3": 13.6}, "nearest_atom_to_that_site_now_A": 1.91, "over_the_lowest_form_eV": {"r²SCAN": 0.53}}, {"form": "J", "emptiest_Si_site_before_it_was_emptied": {"height_A": 0.5, "neighbours_A": {"Ti": [2.44, 2.47, 2.63, 2.68], "Si": [2.5, 2.55, 2.65, 2.7]}, "next_atom_beyond_those_A": 3.1, "Voronoi_volume_A3": 14.4}, "nearest_atom_to_that_site_now_A": 1.75, "host_atoms_well_off_their_sites": 2, "over_the_lowest_form_eV": {"r²SCAN": 0.61}}], "main_hops": [{"hop": 1, "between_forms": ["A", "B"], "atoms_that_move_A": [["Si", 0.97]], "Si_at_the_top": {"height_A": 0.82, "neighbours_A": {"Si": [2.34, 2.39, 2.47, 2.53, 2.62], "Ti": [2.61, 2.62, 2.64]}, "next_atom_beyond_those_A": 3.2, "Voronoi_volume_A3": 14.1, "Bader_charge_e": -0.54}, "top_over_its_two_ends_eV": {"r²SCAN": [0.07, 0.02]}, "top_over_the_lowest_form_eV": {"r²SCAN": 0.07}}, {"hop": 2, "between_forms": ["A", "C"], "atoms_that_move_A": [["Si", 1.31], ["Si", 0.86]], "Si_at_the_top": {"height_A": 0.98, "neighbours_A": {"Si": [2.39, 2.55, 2.74, 2.97, 3.08], "Ti": [2.61, 2.66, 2.73]}, "next_atom_beyond_those_A": 3.2, "Voronoi_volume_A3": 16.9, "Bader_charge_e": -0.42}, "top_over_its_two_ends_eV": {"r²SCAN": [0.23, 0.09]}, "top_over_the_lowest_form_eV": {"r²SCAN": 0.23}}, {"hop": 3, "between_forms": ["C", "B"], "atoms_that_move_A": [["Si", 1.52]], "Si_at_the_top": {"height_A": 0.73, "neighbours_A": {"Si": [2.32, 2.35, 2.49, 2.71], "Ti": [2.57, 2.57, 2.59]}, "next_atom_beyond_those_A": 2.96, "Voronoi_volume_A3": 14.7, "Bader_charge_e": -0.56}, "top_over_its_two_ends_eV": {"r²SCAN": [0.16, 0.25]}, "top_over_the_lowest_form_eV": {"r²SCAN": 0.3}}, {"hop": 4, "between_forms": ["A", "I"], "atoms_that_move_A": [["Si", 1.42], ["Si", 0.86]], "Si_at_the_top": {"height_A": 0.14, "neighbours_A": {"Si": [2.44, 2.83, 2.87, 2.92], "Ti": [2.58, 2.7, 2.72]}, "next_atom_beyond_those_A": 3.16, "Voronoi_volume_A3": 17.1, "Bader_charge_e": -0.48}, "top_over_its_two_ends_eV": {"r²SCAN": [0.58, 0.05]}, "top_over_the_lowest_form_eV": {"r²SCAN": 0.58}}, {"hop": 5, "between_forms": ["J", "C"], "atoms_that_move_A": [["Si", 1.65]], "Si_at_the_top": {"height_A": 0.23, "neighbours_A": {"Si": [2.35, 2.42, 2.53, 2.71], "Ti": [2.54, 2.66, 2.7, 3.05]}, "next_atom_beyond_those_A": 3.45, "Voronoi_volume_A3": 16.4, "Bader_charge_e": -0.62}, "top": "Its higher end, as no barrier was found between the two.", "top_over_its_two_ends_eV": {"r²SCAN": [0.0, 0.48]}, "top_over_the_lowest_form_eV": {"r²SCAN": 0.61}}, {"hop": 6, "between_forms": ["J", "H"], "atoms_that_move_A": [["Si", 1.56], ["Si", 1.46], ["Si", 1.28], ["Si", 1.26]], "Si_at_the_top": {"height_A": 0.68, "neighbours_A": {"Si": [2.36, 2.39, 2.45, 2.54, 2.72], "Ti": [2.57, 2.61, 2.67]}, "next_atom_beyond_those_A": 3.19, "Voronoi_volume_A3": 14.2, "Bader_charge_e": -0.45}, "top_over_its_two_ends_eV": {"r²SCAN": [0.04, 0.13]}, "top_over_the_lowest_form_eV": {"r²SCAN": 0.65}}, {"hop": 7, "between_forms": ["H", "I"], "atoms_that_move_A": [["Si", 1.63], ["Si", 1.35]], "Si_at_the_top": {"height_A": 1.27, "neighbours_A": {"Si": [2.31, 2.67, 2.68], "Ti": [2.49, 2.58, 2.62, 2.68]}, "next_atom_beyond_those_A": 3.01, "Voronoi_volume_A3": 15.7, "Bader_charge_e": -0.73}, "top_over_its_two_ends_eV": {"r²SCAN": [0.17, 0.15]}, "top_over_the_lowest_form_eV": {"r²SCAN": 0.68}}], "lowest_route_along_[1-10]": {"hops_in_a_repeat": 3, "repeat_A": {"[1-10]": 4.76, "normal to [1-10]": 0.0}, "highest_hop": 3, "migration_barrier_eV": {"r²SCAN": 0.3, "PBEsol": 0.32, "RPBE": 0.31}}, "lowest_route_along_the_normal_to_[1-10]": {"hops_in_a_repeat": 5, "repeat_A": {"[1-10]": 3.6, "normal to [1-10]": 7.52}, "highest_hop": 7, "migration_barrier_eV": {"r²SCAN": 0.68, "PBEsol": 0.89, "RPBE": 0.71}}}], "result": {"in the perfect crystal": {"migration_barrier_eV": {"r²SCAN": 0.39, "PBEsol": 0.48, "RPBE": 0.41}}, "along [1-10]": {"migration_barrier_eV": {"r²SCAN": 0.3, "PBEsol": 0.32, "RPBE": 0.31}}, "along the normal to [1-10]": {"migration_barrier_eV": {"r²SCAN": 0.68, "PBEsol": 0.89, "RPBE": 0.71}}, "segregation_energy_eV_negative_if_bound": {"r²SCAN": -1.8, "PBEsol": -1.9, "RPBE": -1.68}, "easiest_top_over_the_lowest_state_in_the_perfect_crystal_eV": {"r²SCAN": -1.5, "PBEsol": -1.58, "RPBE": -1.37}, "easiest_direction_less_the_perfect_crystal_eV": {"r²SCAN": -0.09, "PBEsol": -0.16, "RPBE": -0.1}, "agreement": "The methods agree on the sign. In r²SCAN, PBEsol and RPBE the migration barrier is lower along the boundary. They span 0.07 eV, or 44% of the largest.", "with_the_segregation_energy_counted": {"about": "That difference plus the segregation energy is the change in the activation energy of the flux that this defect carries, while it's dilute and in equilibrium with the perfect crystal. A strongly bound one soon fills its sites, and then gains less. Another defect may carry more.", "easiest_direction_less_the_perfect_crystal_eV": {"r²SCAN": -1.89, "PBEsol": -2.06, "RPBE": -1.77}, "agreement": "The methods agree on the sign. In r²SCAN, PBEsol and RPBE that flux has a lower activation energy along the boundary. They span 0.29 eV, or 14% of the largest."}, "log10_rates": {"about": "The common logarithm of (kT/h) exp(−E/kT), per second, with that migration barrier as E. The prefactor is assumed, and entropies and correlation are left out, so it may be off by a few powers of ten. It's for a defect that is already there.", "at_100_C": {"easiest direction": {"r²SCAN": 8.8, "PBEsol": 8.6, "RPBE": 8.7, "spread": 0.2}, "perfect crystal": {"r²SCAN": 7.6, "PBEsol": 6.4, "RPBE": 7.4, "spread": 1.2}}, "at_400_C": {"easiest direction": {"r²SCAN": 10.9, "PBEsol": 10.8, "RPBE": 10.8, "spread": 0.1}, "perfect crystal": {"r²SCAN": 10.2, "PBEsol": 9.6, "RPBE": 10.1, "spread": 0.6}}}}, "structures": {"of": "the Si vacancy, at the boundary, relaxed in r²SCAN", "cell_A": [[9.5151, 0.0, 0.0], [3.6002, 7.5218, 0.0], [0.0, 0.0, 28.5201]], "boundary_at_z_A": 14.26, "symbols": "Ti Ti Ti Ti Ti Ti Ti Ti Si Si Si Si Si Si Si Si Si Si Si Si Ti Ti Ti Ti Ti Ti Ti Ti Ti Ti Ti Ti Ti Ti Ti Ti Ti Ti Ti Ti Ti Ti Ti Ti Ti Ti Ti Ti Ti Ti Ti Ti Ti Ti Ti Ti Ti Ti Ti Ti Si Si Si Si Si Si Si Si Si Si Si Si Si Si Si Si Si Si Si Si Si Si Si Si Si Si Si Si Si Si Si Si Si Si Si Si Si Si Si Si Si Si Si Si Si Si Si Si Si Si Si Si Si Si Si Si Si Si Si Si Si Si Si Si Si Si Si Si Si Si Si Si Si Si Si Si Si Si Si Si Si Si Si", "lowest_form_A": [[-0.02, 3.61, 1.32], [1.09, 0.76, 1.96], [3.6, 1.86, 27.32], [2.4, 4.92, 28.02], [4.74, 3.61, 1.32], [5.85, 0.76, 1.96], [8.36, 1.86, 27.32], [7.16, 4.92, 28.02], [0.09, 6.03, 0.62], [2.33, 2.71, 0.8], [2.41, 7.12, 0.99], [1.09, 3.11, 26.73], [-0.12, 5.99, 26.88], [1.19, 0.91, 28.02], [4.85, 6.03, 0.62], [7.09, 2.71, 0.8], [7.17, 7.12, 0.99], [5.85, 3.11, 26.73], [4.64, 5.99, 26.88], [5.94, 0.91, 28.02], [2.36, 7.07, 3.68], [3.5, 4.18, 4.33], [1.13, 2.98, 6.08], [2.29, 0.1, 6.67], [3.5, 6.42, 8.43], [-0.08, 3.52, 9.03], [2.3, 2.31, 10.81], [2.33, 6.89, 11.33], [-0.2, 5.74, 13.14], [1.03, 2.72, 13.75], [3.72, 3.68, 15.48], [2.67, 6.7, 16.18], [1.3, 0.39, 17.88], [0.16, 3.32, 18.51], [2.48, 4.52, 20.28], [1.31, 7.44, 20.87], [0.06, 1.12, 22.63], [3.64, 4.04, 23.25], [1.26, 5.24, 24.97], [1.22, 0.69, 25.58], [7.12, 7.07, 3.67], [8.26, 4.18, 4.32], [5.88, 2.99, 6.07], [7.05, 0.1, 6.66], [8.26, 6.42, 8.42], [4.68, 3.52, 9.03], [7.01, 2.34, 10.75], [7.07, 6.96, 11.39], [4.6, 5.72, 13.14], [6.02, 2.74, 13.72], [8.48, 3.86, 15.68], [7.34, 6.66, 16.28], [6.02, 0.45, 17.92], [4.89, 3.31, 18.56], [7.23, 4.53, 20.32], [6.06, 7.44, 20.89], [4.82, 1.13, 22.65], [8.4, 4.04, 23.24], [6.02, 5.24, 24.98], [5.98, 0.69, 25.58], [2.34, 4.87, 2.14], [3.51, 1.91, 2.78], [0.02, 5.93, 3.02], [1.15, 3.09, 3.53], [1.1, 0.74, 4.51], [1.13, 5.35, 5.15], [3.53, 1.83, 5.29], [3.55, 6.46, 5.87], [3.47, 4.15, 6.88], [-0.12, 1.25, 7.46], [1.16, 5.26, 7.65], [2.33, 2.36, 8.24], [2.26, 0.04, 9.23], [2.26, 4.66, 9.85], [-0.05, 1.16, 9.98], [-0.04, 5.8, 10.57], [-0.13, 3.54, 11.6], [1.12, 0.53, 12.18], [2.38, 4.5, 12.44], [3.48, 1.95, 13.17], [2.17, 6.79, 13.75], [1.36, 4.84, 15.02], [1.21, 0.38, 15.13], [1.39, 2.59, 16.32], [0.19, 5.64, 17.0], [3.61, 1.59, 17.12], [2.53, 4.4, 17.7], [2.54, 6.74, 18.73], [2.53, 2.14, 19.33], [0.1, 5.66, 19.51], [0.08, 1.05, 20.07], [0.12, 3.37, 21.08], [3.7, 6.28, 21.67], [2.42, 2.28, 21.86], [1.25, 5.18, 22.42], [1.3, 7.49, 23.43], [1.28, 2.88, 24.05], [3.6, 6.42, 24.19], [3.58, 1.79, 24.78], [3.63, 4.05, 25.82], [2.41, 7.05, 26.36], [7.09, 4.87, 2.14], [8.27, 1.91, 2.77], [4.77, 5.93, 3.02], [5.91, 3.09, 3.52], [5.85, 0.74, 4.5], [5.89, 5.35, 5.14], [8.29, 1.84, 5.29], [8.31, 6.47, 5.87], [8.24, 4.16, 6.87], [4.64, 1.26, 7.47], [5.91, 5.26, 7.64], [7.09, 2.37, 8.21], [7.0, 0.07, 9.21], [7.03, 4.68, 9.8], [4.69, 1.16, 10.0], [4.72, 5.76, 10.58], [4.63, 3.47, 11.62], [5.83, 0.56, 12.16], [7.06, 4.59, 12.34], [8.37, 1.6, 12.64], [6.83, 7.04, 13.86], [8.26, 1.48, 14.91], [6.17, 4.86, 14.97], [5.16, 0.85, 15.16], [6.17, 2.68, 16.4], [4.91, 5.53, 16.96], [8.39, 1.51, 17.28], [7.26, 4.45, 17.8], [7.3, 6.78, 18.78], [7.25, 2.16, 19.38], [4.85, 5.67, 19.5], [4.82, 1.07, 20.1], [4.87, 3.38, 21.1], [8.47, 6.3, 21.68], [7.18, 2.27, 21.88], [6.0, 5.18, 22.44], [6.06, 7.5, 23.44], [6.04, 2.89, 24.06], [8.36, 6.41, 24.2], [8.34, 1.78, 24.77], [8.39, 4.05, 25.82], [7.17, 7.05, 26.36]], "top_of_the_easiest_route_A": [[-0.02, 3.61, 1.32], [1.09, 0.76, 1.96], [3.6, 1.86, 27.32], [2.4, 4.92, 28.02], [4.74, 3.61, 1.32], [5.85, 0.76, 1.96], [8.36, 1.86, 27.32], [7.16, 4.92, 28.02], [0.09, 6.03, 0.62], [2.33, 2.71, 0.8], [2.41, 7.12, 0.99], [1.09, 3.11, 26.73], [-0.12, 5.99, 26.88], [1.19, 0.91, 28.02], [4.85, 6.03, 0.62], [7.09, 2.71, 0.8], [7.17, 7.12, 0.99], [5.85, 3.11, 26.73], [4.64, 5.99, 26.88], [5.94, 0.91, 28.02], [2.37, 7.07, 3.68], [3.52, 4.18, 4.32], [1.16, 2.98, 6.07], [2.32, 0.1, 6.66], [3.54, 6.42, 8.42], [-0.04, 3.52, 9.03], [2.36, 2.32, 10.8], [2.35, 6.92, 11.35], [-0.08, 5.78, 13.11], [1.14, 2.75, 13.74], [3.61, 3.67, 15.46], [2.49, 6.7, 16.26], [1.24, 0.42, 17.88], [0.08, 3.32, 18.57], [2.44, 4.51, 20.29], [1.27, 7.43, 20.89], [0.04, 1.12, 22.64], [3.61, 4.04, 23.24], [1.25, 5.24, 24.97], [1.21, 0.69, 25.58], [7.13, 7.07, 3.68], [8.27, 4.19, 4.32], [5.92, 2.99, 6.07], [7.08, 0.1, 6.66], [8.3, 6.42, 8.41], [4.72, 3.52, 9.01], [7.07, 2.34, 10.75], [7.11, 6.96, 11.39], [4.69, 5.7, 13.08], [5.98, 2.71, 13.72], [8.41, 3.82, 15.59], [7.31, 6.65, 16.24], [6.01, 0.4, 17.91], [4.85, 3.31, 18.53], [7.2, 4.53, 20.3], [6.02, 7.43, 20.88], [4.79, 1.13, 22.64], [8.37, 4.04, 23.25], [6.0, 5.24, 24.97], [5.97, 0.69, 25.58], [2.34, 4.87, 2.14], [3.52, 1.91, 2.77], [0.03, 5.93, 3.02], [1.16, 3.09, 3.52], [1.11, 0.74, 4.5], [1.15, 5.35, 5.15], [3.56, 1.84, 5.29], [3.57, 6.47, 5.87], [3.51, 4.15, 6.87], [-0.08, 1.25, 7.47], [1.2, 5.26, 7.65], [2.37, 2.37, 8.23], [2.3, 0.06, 9.22], [2.31, 4.67, 9.84], [-0.0, 1.16, 10.0], [0.0, 5.8, 10.57], [-0.06, 3.52, 11.59], [1.14, 0.55, 12.18], [2.46, 4.5, 12.44], [3.58, 1.87, 13.07], [2.32, 6.8, 13.78], [2.32, 1.04, 15.26], [1.32, 4.87, 15.02], [1.2, 2.76, 16.43], [0.12, 5.57, 17.01], [3.69, 1.54, 17.17], [2.5, 4.42, 17.73], [2.5, 6.76, 18.77], [2.48, 2.14, 19.31], [0.04, 5.67, 19.52], [0.03, 1.06, 20.08], [0.08, 3.37, 21.11], [3.67, 6.28, 21.67], [2.39, 2.28, 21.85], [1.22, 5.18, 22.43], [1.28, 7.49, 23.44], [1.26, 2.88, 24.05], [3.58, 6.41, 24.19], [3.56, 1.79, 24.77], [3.62, 4.05, 25.82], [2.4, 7.05, 26.36], [7.1, 4.87, 2.14], [8.28, 1.91, 2.78], [4.78, 5.93, 3.02], [5.92, 3.09, 3.52], [5.87, 0.74, 4.5], [5.91, 5.35, 5.14], [8.32, 1.84, 5.29], [8.33, 6.47, 5.86], [8.27, 4.16, 6.87], [4.68, 1.25, 7.46], [5.95, 5.27, 7.64], [7.13, 2.37, 8.21], [7.04, 0.07, 9.21], [7.07, 4.69, 9.83], [4.74, 1.17, 9.98], [4.76, 5.79, 10.56], [4.69, 3.49, 11.58], [5.85, 0.59, 12.14], [7.18, 4.56, 12.41], [8.35, 1.67, 12.76], [7.05, 6.82, 13.81], [8.9, 1.35, 14.99], [6.08, 4.82, 14.99], [5.88, 0.39, 15.23], [6.03, 2.59, 16.31], [4.82, 5.57, 16.94], [8.3, 1.57, 17.25], [7.18, 4.4, 17.75], [7.24, 6.75, 18.75], [7.2, 2.15, 19.39], [4.81, 5.66, 19.49], [4.78, 1.06, 20.09], [4.84, 3.37, 21.09], [8.43, 6.29, 21.68], [7.15, 2.28, 21.88], [5.97, 5.18, 22.43], [6.04, 7.5, 23.43], [6.01, 2.88, 24.06], [8.34, 6.42, 24.2], [8.32, 1.79, 24.77], [8.38, 4.05, 25.82], [7.16, 7.05, 26.36]]}, "run_times": ["search for forms and paths on the learned potential PET-MAD (143 atoms): 6,248 s on 16 vCPUs (AMD EPYC).", "r²SCAN relaxations of forms, paths and saddles in the DFT code, 24 runs (95 to 143 atoms): 206 to 6,072 s each on 8 vCPUs (AMD EPYC, Intel Xeon).", "search for forms and paths on the learned potential PET-MAD, 9 runs (95 to 143 atoms): 3 to 901 s each on 8 vCPUs (AMD EPYC, Intel Xeon).", "r²SCAN single point, with a search for lower electronic states, in the DFT code, 16 runs (143 atoms): 271 to 703 s each on 16 vCPUs (AMD EPYC, Intel Xeon).", "PBEsol stresses of the perfect crystal, for its lattice, in the DFT code (6 atoms): 76 s on 16 vCPUs (AMD EPYC).", "PBEsol single point, with a search for lower electronic states, in the DFT code, 6 runs (143 to 144 atoms): 19 to 30 s each on one H100.", "RPBE stresses of the perfect crystal, for its lattice, in the DFT code (6 atoms): 59 s on 16 vCPUs (AMD EPYC).", "RPBE single point, with a search for lower electronic states, in the DFT code, 6 runs (143 to 144 atoms): 17 to 29 s each on one H100.", "r²SCAN single point, with a search for lower electronic states, in the DFT code (144 atoms): 26 s on one H200.", "r²SCAN single point, with a search for lower electronic states, in the DFT code, 8 runs (95 to 96 atoms): 278 to 450 s each on 8 vCPUs (AMD EPYC, Intel Xeon).", "PBEsol single point, with a search for lower electronic states, in the DFT code, 3 runs (95 to 96 atoms): 115 to 183 s each on 8 vCPUs (AMD EPYC).", "RPBE single point, with a search for lower electronic states, in the DFT code, 3 runs (95 to 96 atoms): 99 to 159 s each on 8 vCPUs (AMD EPYC)."]}